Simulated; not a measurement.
{"material": "Cmcm TiSi₂(001) on P-3m1 CaMg₂As₂(10-11)", "family": "metals on semiconductors and insulators", "design": {"substrate": "CaMg2As2", "film": "TiSi2 Cmcm", "fit": 1}, "method": "One abrupt interface between two stoichiometric slabs in vacuum, at 0 K, with the film strained to the substrate. Indices are on the axes of each space group's standard setting. Each crystal was relaxed beforehand in r²SCAN+rVV10 in VASP. The learned potential PET-MAD ranked its faces and endings, and with D3 chose the arrangement, and but for magnetic metals and some other magnets set the film's thinning and inner displacements and each slab's far face, which DFT holds as they are. r²SCAN+rVV10 in our DFT code (PAW, 480 eV, dipole correction) relaxed up to 6 Å on each side of the interface, and the same atoms of each slab alone, for up to three pairs of endings. The values are those of the pair with the highest work of separation less the cost of its two cuts, which is the potential's less what the bare slabs gain in DFT. Band edges are those of the unstrained bulk crystals in HSE06, plus any spin–orbit shift from r²SCAN in VASP, lined up by the atoms' potentials in each slab's middle, and followed to the interface along any field there.", "check_against_measurements": {"summary": "The barriers were compared with published measurements on 249 pairs, whatever face was measured and with a pair's two barriers related by its measured gap, and were 0.45 eV off for electrons and 0.53 for holes (root mean square), with the largest misses on wide gaps. Their differences between two substrates under one metal beat predicting none, though for electrons only narrowly without the gaps of over 5 eV, but those between two metals on one substrate didn't: they were 0.44 eV off against 0.38, though 70% of those measured at 0.2 eV or more had the right sign. The works were compared with those of 62 pairs, mostly from liquid drops on ceramics or glass and then raised by 28% (the median by which the solid metals' calculated surface energies exceed their liquids' measured surface tensions), and were 0.76 J/m² too high on average, most of all on nitrides, SiC and diamond, and their differences were worse than predicting none (1.04 against 0.54 J/m²). The dipole is unchecked. Where two metals' barriers were calculated to differ by 0.65 eV or more, the measured difference was typically a third of that, so a ranking of metals is the calculation's, and may not hold in real contacts. The 25 electron barriers that were calculated at 0.6 eV or less, with 1.5 eV or more for holes, were 0.5 eV too low on average. About a fifth of the library was added after this comparison: most of its magnets, ordered alloys and semimetals, every crystal of over 24 atoms, and those with Pr, Nd or a noble gas. Eleven electron barriers with those metals, seven of them Cr's, were then 0.77 eV off, or 0.43 without Cr on BN, which was 2.2 eV too low. Three more were stopped unfinished.", "properties": {"electron barrier": {"bar": "missed, with an error in a change of substrate of 0.63 eV, against a bar of 0.40 and 1.31 for predicting no change", "least_change_taken_as_resolved": "0.65 eV"}, "hole barrier": {"bar": "missed, with an error in a change of substrate of 0.80 eV, against a bar of 0.40 and 1.71 for predicting no change", "least_change_taken_as_resolved": "0.8 eV"}}, "failed": {"a barrier's change between two metals on one substrate": "an error of 0.44 eV, against a bar of 0.40 and 0.38 for predicting no change", "work of separation": "an error in a change of 1.04 J/m², against a bar of 0.45 and 0.54 for predicting no change"}}, "known_limit": "Against measurements of liquid metals on crystals with a gap, this method's works of separation did worse than predicting no change. They are those of ideal, clean faces, and can be many times the measured ones, above all on diamond, SiC and nitrides.", "warnings": ["Nothing tests whether the two crystals would react, or whether this interface could be grown. Other faces, endings or oxygen contents can give very different values."], "substrate": {"formula": "CaMg2As2", "space_group": "P-3m1", "lattice_lengths_A": [4.335, 4.335, 7.099], "face": "(10-11)", "cells_in_the_ending": 1, "outer_planes_before_relaxing": "Mg, CaAs at 0.9 Å, As at 1.3 Å, Mg at 2.0 Å", "hse06_gap_eV": 1.84, "r2scan_rvv10_gap_without_spin_orbit_coupling_eV": 1.64, "spin_orbit_coupling_included": true, "bare_ionisation_energy_eV": 4.03, "bare_electron_affinity_eV": 2.19}, "film": {"formula": "TiSi2", "space_group": "Cmcm", "lattice_lengths_A": [3.522, 13.501, 3.563], "face": "(001)", "cells_in_the_ending": 1, "outer_planes_before_relaxing": "TiSi₂, TiSi₂ at 1.8 Å", "note": "The lattice lengths are the unstrained crystal's, and the bare levels the strained film's.", "bare_work_function_eV": 4.52}, "fit": "3 cells of TiSi₂(001) on 2 of CaMg₂As₂(10-11), with [3-10] along [2-1-1-3], in 69.6 Å² and 123 atoms; the film is strained by +1.2% and −3.5% in the plane and +0.9% along its normal", "values": {"electron_barrier_eV": 1.24, "hole_barrier_eV": 0.6, "work_of_separation_J_per_m2": 0.88, "shortest_distance_across_A": 2.64, "interface_dipole_eV": 1.09}, "standard_errors": {}, "definitions": {"electron_barrier_eV": "The substrate's conduction edge less the Fermi level.", "hole_barrier_eV": "The Fermi level less the substrate's valence edge.", "work_of_separation_J_per_m2": "The energy to part the interface into two relaxed slabs, with the film still strained.", "shortest_distance_across_A": "The shortest distance between an atom of the substrate and one of the film.", "interface_dipole_eV": "How far joining raises the film's levels against the substrate's, from where a common vacuum level puts them."}, "search": ["the learned potential PET-MAD, with D3's dispersion, relaxed 32 placings, and has a work of separation of 1.12 J/m² for this one", "CaMg₂As₂ ends, before relaxing and in one cell of its face, in Mg, CaAs at 0.9 Å, As at 1.3 Å, Mg at 2.0 Å", "TiSi₂ ends, before relaxing and in one cell of its face, in TiSi₂, TiSi₂ at 1.8 Å"], "other_endings": [], "bonding": "shortest distance across 2.64 Å (Si–Mg, the film's atom first); contacts within 1.17 times their covalent radii and 0.7 Å of both atoms' shortest: Si–Mg 5.7 per nm² at 2.64–2.90 Å, Ti–As 2.9 per nm² at 2.66–2.99 Å, Ti–Mg 4.3 per nm² at 3.04–3.32 Å, Si–Ca 2.9 per nm² at 3.17–3.30 Å, Ti–Ca 1.4 per nm² at 3.35 Å", "structure": {"cell_A": [[2.168, 8.031, 0.0], [-8.671, 0.0, 0.0], [0.0, 0.0, 44.8]], "symbols": "Mg As Ca As Mg Mg As Ca As Mg Mg As Ca As Mg Mg As Ca As Mg Mg As Ca As Mg Mg As Ca As Mg Mg As Ca As Mg Mg As Ca As Mg Mg As Ca As Mg Mg As Ca As Mg Mg As Ca As Mg Mg As Ca As Mg Ti Si Si Ti Si Si Ti Si Si Ti Si Si Ti Si Si Ti Si Si Ti Si Si Ti Si Si Ti Si Si Ti Si Si Ti Si Si Ti Si Si Ti Si Si Ti Si Si Ti Si Si Ti Si Si Ti Si Si Ti Si Si Ti Si Si Ti Si Si Ti Si Si", "substrate_atoms": 60, "positions_from_the_learned_potential_A": [[-2.17, 3.81, 6.86], [-4.34, 5.14, 7.29], [-2.17, 7.33, 7.66], [-2.17, 1.39, 7.84], [-4.34, 2.65, 8.65], [-4.34, 5.54, 9.91], [-2.17, 6.88, 10.64], [-2.17, 1.02, 10.92], [-4.34, 3.16, 11.23], [-2.17, 4.48, 11.92], [-2.17, 7.33, 13.24], [-2.17, 0.61, 13.97], [-4.34, 2.76, 14.24], [-2.17, 4.92, 14.51], [-4.34, 6.23, 15.24], [-2.17, 1.05, 16.56], [-4.34, 2.36, 17.28], [-2.17, 4.52, 17.56], [-4.34, 6.68, 17.83], [-2.17, 7.99, 18.56], [-4.34, 2.81, 19.88], [-2.16, 4.13, 20.58], [-4.34, 6.29, 20.84], [-4.32, 0.4, 21.14], [-2.17, 1.73, 21.85], [-2.2, 4.65, 23.16], [-4.32, 6.03, 23.82], [-4.29, 0.05, 24.13], [-2.26, 2.23, 24.44], [-4.31, 3.87, 25.25], [-6.5, 3.81, 6.86], [-0.0, 5.14, 7.29], [-6.5, 7.33, 7.66], [-6.5, 1.39, 7.84], [-0.0, 2.65, 8.65], [-0.0, 5.54, 9.91], [-6.5, 6.88, 10.64], [-6.5, 1.02, 10.92], [-0.0, 3.16, 11.23], [-6.5, 4.48, 11.92], [-6.5, 7.33, 13.24], [-6.5, 0.61, 13.97], [0.0, 2.76, 14.24], [-6.5, 4.92, 14.51], [0.0, 6.23, 15.24], [-6.5, 1.05, 16.56], [0.0, 2.36, 17.28], [-6.5, 4.52, 17.56], [-0.0, 6.68, 17.83], [-6.5, 7.99, 18.56], [-0.0, 2.81, 19.88], [-6.51, 4.12, 20.57], [0.01, 6.27, 20.89], [-0.02, 0.4, 21.19], [-6.51, 1.7, 21.82], [-6.44, 4.69, 23.13], [0.01, 5.82, 24.07], [-6.49, 7.96, 24.43], [-6.36, 2.24, 24.36], [0.04, 3.35, 24.76], [0.01, 5.07, 37.75], [-3.83, 2.28, 37.94], [-0.51, 2.49, 37.81], [-2.1, 1.36, 36.03], [-7.09, 4.1, 36.02], [-1.57, 3.89, 36.07], [-0.0, 5.06, 34.23], [-3.64, 2.34, 34.25], [-0.51, 2.53, 34.24], [-2.08, 1.36, 32.48], [-7.1, 4.1, 32.48], [-1.58, 3.89, 32.48], [0.01, 5.06, 30.72], [-3.67, 2.36, 30.69], [-0.49, 2.54, 30.71], [-2.07, 1.4, 29.01], [-7.15, 4.05, 28.86], [-1.54, 3.93, 28.87], [-0.04, 5.22, 27.09], [-3.59, 1.96, 26.96], [-0.55, 2.46, 27.19], [-6.5, 2.39, 37.75], [0.51, 7.64, 37.94], [-4.84, 7.85, 37.81], [-6.44, 6.71, 36.03], [-4.92, 1.43, 36.02], [-8.07, 1.21, 36.07], [-6.51, 2.38, 34.23], [0.69, 7.69, 34.25], [-4.84, 7.88, 34.24], [-6.42, 6.71, 32.48], [-4.93, 1.42, 32.48], [-8.08, 1.21, 32.48], [-6.51, 2.39, 30.73], [0.72, 7.7, 30.73], [-4.85, 7.88, 30.71], [-6.45, 6.72, 28.93], [-4.95, 1.44, 28.92], [-8.03, 1.23, 28.89], [-6.48, 2.33, 26.99], [0.43, 7.89, 27.02], [-4.83, 7.82, 27.19], [-2.16, 7.75, 37.75], [-6.0, 4.96, 37.94], [-2.67, 5.17, 37.81], [-4.27, 4.03, 36.03], [-0.58, 6.78, 36.02], [-3.74, 6.56, 36.07], [-2.17, 7.74, 34.23], [-5.81, 5.02, 34.25], [-2.67, 5.2, 34.24], [-4.25, 4.03, 32.48], [-0.6, 6.78, 32.48], [-3.74, 6.57, 32.48], [-2.18, 7.74, 30.71], [-5.84, 4.97, 30.66], [-2.68, 5.19, 30.7], [-4.27, 3.99, 28.8], [-0.52, 6.81, 28.95], [-3.78, 6.52, 28.93], [-2.19, 7.68, 27.38], [-6.08, 5.02, 27.01], [-2.67, 5.21, 27.16]], "relaxed_positions_A": [[-2.17, 3.81, 6.86], [-4.34, 5.14, 7.29], [-2.17, 7.33, 7.66], [-2.17, 1.39, 7.84], [-4.34, 2.65, 8.65], [-4.34, 5.54, 9.91], [-2.17, 6.88, 10.64], [-2.17, 1.02, 10.92], [-4.34, 3.16, 11.23], [-2.17, 4.48, 11.92], [-2.17, 7.33, 13.24], [-2.17, 0.61, 13.97], [-4.34, 2.76, 14.24], [-2.17, 4.92, 14.51], [-4.34, 6.23, 15.24], [-2.17, 1.05, 16.56], [-4.34, 2.36, 17.28], [-2.17, 4.52, 17.56], [-4.34, 6.68, 17.83], [-2.17, 7.99, 18.56], [-4.34, 2.81, 19.88], [-2.16, 4.13, 20.57], [-4.34, 6.28, 20.84], [-4.33, 0.39, 21.14], [-2.17, 1.72, 21.83], [-2.22, 4.63, 23.15], [-4.33, 6.02, 23.83], [-4.32, 0.02, 24.14], [-2.28, 2.19, 24.39], [-4.3, 3.85, 25.26], [-6.5, 3.81, 6.86], [-0.0, 5.14, 7.29], [-6.5, 7.33, 7.66], [-6.5, 1.39, 7.84], [-0.0, 2.65, 8.65], [-0.0, 5.54, 9.91], [-6.5, 6.88, 10.64], [-6.5, 1.02, 10.92], [-0.0, 3.16, 11.23], [-6.5, 4.48, 11.92], [-6.5, 7.33, 13.24], [-6.5, 0.61, 13.97], [0.0, 2.76, 14.24], [-6.5, 4.92, 14.51], [0.0, 6.23, 15.24], [-6.5, 1.05, 16.56], [0.0, 2.36, 17.28], [-6.5, 4.52, 17.56], [0.0, 6.68, 17.83], [-6.5, 7.99, 18.56], [0.0, 2.81, 19.88], [-6.51, 4.11, 20.58], [0.01, 6.27, 20.89], [-0.01, 0.39, 21.18], [-6.51, 1.69, 21.84], [-6.44, 4.66, 23.15], [-0.01, 5.8, 24.11], [-6.5, 7.94, 24.43], [-6.36, 2.22, 24.39], [0.02, 3.3, 24.74], [0.01, 5.09, 37.85], [-3.82, 2.3, 38.04], [-0.5, 2.51, 37.91], [-2.1, 1.37, 36.13], [-7.08, 4.12, 36.12], [-1.56, 3.9, 36.17], [-0.0, 5.08, 34.33], [-3.64, 2.36, 34.35], [-0.5, 2.54, 34.35], [-2.08, 1.37, 32.58], [-7.09, 4.12, 32.58], [-1.57, 3.91, 32.58], [0.02, 5.08, 30.8], [-3.67, 2.37, 30.78], [-0.49, 2.56, 30.76], [-2.09, 1.41, 29.06], [-7.14, 4.07, 28.9], [-1.54, 3.95, 28.89], [-0.03, 5.27, 27.06], [-3.68, 2.04, 27.09], [-0.53, 2.46, 27.21], [-6.49, 2.41, 37.85], [0.51, 7.66, 38.04], [-4.84, 7.86, 37.91], [-6.43, 6.73, 36.13], [-4.92, 1.45, 36.12], [-8.07, 1.23, 36.17], [-6.5, 2.4, 34.33], [0.7, 7.71, 34.35], [-4.84, 7.9, 34.35], [-6.41, 6.73, 32.58], [-4.93, 1.44, 32.58], [-8.07, 1.23, 32.58], [-6.5, 2.41, 30.81], [0.72, 7.72, 30.81], [-4.85, 7.9, 30.78], [-6.45, 6.72, 28.97], [-4.98, 1.47, 29.02], [-8.01, 1.24, 28.92], [-6.46, 2.34, 27.04], [0.48, 7.86, 27.11], [-4.76, 7.81, 27.23], [-2.16, 7.77, 37.85], [-5.99, 4.98, 38.04], [-2.67, 5.19, 37.91], [-4.26, 4.05, 36.13], [-0.58, 6.8, 36.12], [-3.73, 6.58, 36.17], [-2.17, 7.75, 34.33], [-5.8, 5.04, 34.35], [-2.67, 5.22, 34.35], [-4.25, 4.05, 32.58], [-0.59, 6.79, 32.58], [-3.74, 6.58, 32.58], [-2.17, 7.75, 30.78], [-5.85, 4.99, 30.74], [-2.67, 5.19, 30.77], [-4.28, 4.01, 28.85], [-0.49, 6.8, 29.02], [-3.76, 6.53, 29.0], [-2.16, 7.72, 27.48], [-6.06, 5.03, 27.05], [-2.65, 5.26, 27.19]], "largest_force_eV_per_A": 0.042}, "run_times": ["structure search with the learned potential PET-MAD and D3 (123 atoms): 229 s on 16 vCPUs (AMD EPYC).", "r²SCAN+rVV10 potentials and edges of a bulk crystal in our DFT code (5 atoms): 8 s on 16 vCPUs (AMD EPYC).", "HSE06 band edges of a bulk crystal in our DFT code (5 atoms): 8 s on 16 vCPUs (AMD EPYC).", "r²SCAN+rVV10 relaxation of a slab in our DFT code, 3 runs (60 to 123 atoms): 82 to 670 s each on 16 vCPUs (AMD EPYC, Intel Xeon).", "r²SCAN+rVV10 single point of a slab in our DFT code, 3 runs (60 to 123 atoms): 34 to 232 s each on 16 vCPUs (AMD EPYC, Intel Xeon)."]}